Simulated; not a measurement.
{"property": "local vibrational modes of a defect", "host": "monoclinic ZrO₂", "formula": "ZrO2", "defect": "Si on a site of Zr paired with an interstitial O", "symbol": "Si_Zr–O_i", "charge": "0", "space_group_of_the_host": "P2_1/c", "series": ["Local modes of an interstitial O paired with another defect, in monoclinic ZrO₂", "Local modes of Si_Zr–O_i in monoclinic ZrO₂, by charge", "Local modes of Si_Zr–O_i(0) across hosts"], "method": "Every value is calculated by DFT, and not measured, in the plane-wave PAW program VASP 6.6.1, and is in the meta-GGA r²SCAN unless it's under another method's name. The cell has 72 sites, on the lattice of r²SCAN in our DFT code, with one mean-value k-point, a cutoff of 500 eV and the PAW files O_GW_new, Si and Zr_sv_GW. Each run began with a rough one in PBEsol. The form and spin that it starts from were the lowest at this charge in HSE06, in a search of many sites, shapes and spins in our DFT code, on an earlier build, in which this charge is stable for some Fermi levels. That leaves out states whose carrier spreads into the host's bands. Such a search misses a lower form in about 4% of cases. r²SCAN relaxed that start, and moved each light atom (O#1 and Si#2) by ±0.02 Å along three axes. The other force constants began as the perfect supercell's in r²SCAN, with guessed springs for new bonds. Those that a local mode needs were then calculated, by further moves along it, until at least 95% of it lay along calculated moves. That analysis is by our own code. To compare methods, the screened hybrid HSE06 and the GGAs PBEsol and RPBE were each set to relax the defect in that cell, and to move it there along the highest of those modes, up to three (only the highest of a degenerate set), allowing for a small change in their shape. All keep that one lattice. Each method's own would change its values. There is no dispersion term, spin–orbit coupling, temperature or zero-point expansion of the lattice.", "lab_check": "For modes of heavier atoms, r²SCAN passed a check against 45 measured lines in semiconductors, with none in an oxide. It found no mode for one. Its harmonic values of the rest were 2.0% off on average and 9% at worst, and its changes between defects in one host were 8% off, with the right sign in 269 of the 270 that were over 3%. HSE06 was about 2% off, and PBEsol and RPBE 3 to 4% too low. Over both H and heavier atoms, 45 isotope shifts were 4.6% off. Most of the measured lines were read in abstracts, reviews and tables, and no mode in a gap of the host's bands was among them.", "known_error": "In 95 defects in oxides, nitrides and other crystals with wide gaps, a cell of about twice this size changed local modes by 0.5% on average and 2.6% at most, but for one that relaxed otherwise. A 2×2×2 k-mesh changed those of about 120 defects by 0.2% on average and 3% at most. Harder PAW files at 950 eV changed 115 defects' modes by 0.5% on average and 7% at most. Moving every atom changed three defects' by at most 0.2%. A mode near a band's edge can count as local in one cell and not in another, and one can be missed if it's weakly localised, above all in a gap, or if it lies mostly on a displaced neighbour. Under 1,000 cm⁻¹ HSE06's values, which come from its forces, are now and then rough. ", "definitions": "A local mode here lies outside the perfect crystal's phonon bands (over 1% above their top, or in a gap and 2.5% clear of them), and has at least 30% of its kinetic energy on the light atoms and their neighbours. The defect's other atoms may have modes of their own, which are given apart, and only where they were calculated and lie over 2% above the bands. The point group is that of the atoms within about 3 Å of the defect, to 0.05 Å. Modes that it makes degenerate are given as one, at their mean, since the cell's shape and its k-points can split them, and can lower the point group too. Wavenumbers are harmonic unless they're called anharmonic, and are for each element's commonest isotope. Whether a mode shows in infrared absorption or Raman scattering isn't calculated. A light atom's force constants and own wavenumbers are with every other atom held, along its three principal axes, and aren't lines of a spectrum. Its quartiles are those of the wavenumbers among which its kinetic energy along that axis is shared once all atoms move. Inside the host's bands these are rough, since they rest mostly on the perfect crystal's force constants, and are no sharp lines. A small v is a vacancy.", "notes": ["In the search r²SCAN preferred a somewhat different structure, so in r²SCAN this one may be metastable."], "structure_in_r²SCAN": {"shape": "One Si lies 0.67 Å from a 7-fold site of Zr, with 5 O at 1.66 to 1.80 Å. One O lies 0.99 Å from a 3-fold site of O, with 1 O at 1.45 Å, 1 Si at 1.76 Å and 1 Zr at 2.45 Å. Those two atoms are 1.76 Å apart.", "point_group": "C1", "atoms_Å": {"O#1": "0.000 0.000 0.000", "Si#2": "0.720 -1.159 -1.104", "O#3": "0.031 1.394 -0.413", "O#4": "-0.685 -2.014 -1.289", "O#5": "1.892 -2.063 -2.043", "O#6": "0.281 -0.151 -2.513", "O#7": "1.501 -1.913 0.334", "Zr#8": "0.511 1.600 1.788"}, "largest_force_left_eV/Å": 0.007}, "electrons_in_r²SCAN": {"net_spin_μB": 0, "least_gap_within_one_spin_at_the_k_point_eV": 4.0, "energies_of_other_net_spins_above_it_unrelaxed_eV": {"2 μB": 4.08}}, "top_of_the_host's_phonon_bands_in_r²SCAN": "806 cm⁻¹, from the force constants of a perfect cell of 144 sites. Those lack the long-range field of the longest longitudinal optical waves, which may lie higher, or in a gap. Without that field a gap among the optical bands can also close, and a mode in it then isn't listed.", "local_modes": [{"r²SCAN_wavenumber_cm⁻¹": 960, "degeneracy": 1, "lies": "19% above the host's phonon bands", "motion": "It mainly stretches O#3–O#1.", "shares_of_its_kinetic_energy": {"O#1": 0.53, "O#3": 0.39, "O#4": 0.05}, "moves_for_a_longest_of_1": {"O#1": "0.06 -1.00 0.07", "Si#2": "-0.11 0.00 0.06", "O#3": "-0.03 0.84 -0.21", "O#4": "0.24 0.21 0.02", "O#6": "-0.01 -0.04 0.05", "O#7": "-0.05 0.06 -0.04"}, "changes_of_bonds_with_those_moves": {"O#1–O#3": 1.83, "O#1–Si#2": -0.72, "O#1–Zr#8": 0.59, "Si#2–O#4": -0.4}, "isotopes_in_r²SCAN": [{"change": "¹⁸O in place of ¹⁶O at O#1", "wavenumber_cm⁻¹": 933, "shift_cm⁻¹": -27.1}, {"change": "¹⁸O in place of ¹⁶O at O#3", "wavenumber_cm⁻¹": 940, "shift_cm⁻¹": -19.8}], "by_method_cm⁻¹": {"r²SCAN": 960, "HSE06": 1053, "PBEsol": 943, "RPBE": 919}, "methods'_range_as_%_of_their_mean": 13.8}, {"r²SCAN_wavenumber_cm⁻¹": 907, "degeneracy": 1, "lies": "12% above the host's phonon bands", "motion": "It mainly stretches O#4–Si#2.", "shares_of_its_kinetic_energy": {"O#4": 0.69, "Si#2": 0.15, "O#3": 0.04, "O#1": 0.03, "O#6": 0.03}, "moves_for_a_longest_of_1": {"O#1": "0.00 -0.19 0.08", "Si#2": "0.30 0.18 0.06", "O#3": "-0.01 0.22 -0.05", "O#4": "-0.81 -0.59 0.06", "O#5": "0.05 -0.04 -0.04", "O#6": "0.02 0.14 -0.13"}, "changes_of_bonds_with_those_moves": {"O#1–O#3": 0.43, "O#1–Si#2": -0.11, "Si#2–O#4": 1.34, "Si#2–O#6": 0.19}, "isotopes_in_r²SCAN": [{"change": "¹⁸O in place of ¹⁶O at O#1", "wavenumber_cm⁻¹": 904, "shift_cm⁻¹": -2.9}, {"change": "³⁰Si in place of ²⁸Si at Si#2", "wavenumber_cm⁻¹": 902, "shift_cm⁻¹": -4.5}, {"change": "¹⁸O in place of ¹⁶O at O#4", "wavenumber_cm⁻¹": 870, "shift_cm⁻¹": -36.2}], "by_method_cm⁻¹": {"r²SCAN": 907, "HSE06": 908, "PBEsol": 864, "RPBE": 871}, "methods'_range_as_%_of_their_mean": 5.0}], "light_atoms_in_r²SCAN": [{"atom": "O#1", "neighbours_Å": {"O#3": 1.454, "Si#2": 1.756, "Zr#8": 2.453}, "principal_axes": [{"axis": "0.07 -1.00 0.01", "force_constant_eV/Å²": 33.0, "own_wavenumber_cm⁻¹": 749, "quartiles_cm⁻¹": [290, 960, 960]}, {"axis": "-0.25 -0.01 0.97", "force_constant_eV/Å²": 15.9, "own_wavenumber_cm⁻¹": 519, "quartiles_cm⁻¹": [330, 520, 630]}, {"axis": "0.97 0.07 0.25", "force_constant_eV/Å²": 5.02, "own_wavenumber_cm⁻¹": 292, "quartiles_cm⁻¹": [200, 230, 320]}]}, {"atom": "Si#2", "neighbours_Å": {"O#4": 1.655, "O#5": 1.752, "O#1": 1.756, "O#6": 1.786, "O#7": 1.802}, "principal_axes": [{"axis": "-0.98 -0.17 -0.07", "force_constant_eV/Å²": 34.2, "own_wavenumber_cm⁻¹": 577, "quartiles_cm⁻¹": [370, 510, 670]}, {"axis": "-0.18 0.78 0.60", "force_constant_eV/Å²": 31.1, "own_wavenumber_cm⁻¹": 550, "quartiles_cm⁻¹": [390, 540, 670]}, {"axis": "0.05 -0.61 0.79", "force_constant_eV/Å²": 22.0, "own_wavenumber_cm⁻¹": 463, "quartiles_cm⁻¹": [330, 460, 540]}]}], "bonds_by_method_Å": {"O#1–O#3": {"r²SCAN": 1.454, "HSE06": 1.422, "PBEsol": 1.446, "RPBE": 1.466}, "Si#2–O#4": {"r²SCAN": 1.655, "HSE06": 1.656, "PBEsol": 1.676, "RPBE": 1.675}}, "host_crystal": {"primitive_cell_Å": ["5.1534 0.0000 -0.0098", "0.0000 5.2249 0.0000", "-0.8617 0.0000 5.2606"], "supercell_matrices": {"72 sites": [[-1, 1, 1], [-1, -1, 1], [1, 0, 2]]}}, "run_times": ["r²SCAN relaxation, force constants and local modes, in VASP, in the small cell (73 atoms): 1,797 s on 16 vCPUs (AMD EPYC).", "HSE06 relaxation and displacements, in VASP, in the small cell (73 atoms): 3,874 s on 32 vCPUs (AMD EPYC).", "PBEsol relaxation and displacements, in VASP, in the small cell (73 atoms): 701 s on 16 vCPUs (Intel Xeon).", "RPBE relaxation and displacements, in VASP, in the small cell (73 atoms): 560 s on 16 vCPUs (AMD EPYC).", "r²SCAN single point at another spin, in VASP, in the small cell (73 atoms): 182 s on 16 vCPUs (AMD EPYC)."]}